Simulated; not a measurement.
{"formula": "Sr2C3", "space_group": "Fdd2", "property": "effective masses", "method": {"name": "r²SCAN without spin–orbit coupling or phonons, as the bare bands' conductivity masses, averaged over each edge's carriers at 300 K", "program": "The DFT code and BoltzTraP2 26.3.1", "known_error": "In our tests against HSE06 with spin–orbit coupling, r²SCAN's mean masses were 8% off for the electrons of 12 semiconductors and 13% off for the holes of nine, which were mostly too light."}, "notes": ["A carrier's mass is the harmonic mean over directions.", "The distance to the next band is the least at one k-point, among the states within 0.1 eV of the edge.", "Coordinates of k are in the reciprocal axes of the conventional cell.", "The remaining notes are on the crystal's structure and ground state.", "The gap in r²SCAN is typically 20 to 30% too narrow, by our tests."], "structure": {"cell": {"a": 10.447, "b": 17.592, "c": 4.109}, "sites": [["Sr", "16b", 0.1092, 0.1886, 0], ["C", "8a", 0, 0, 0.2448], ["C", "16b", 0.1037, 0.0438, 0.2431]], "relaxed_in": "r²SCAN", "starting_structure": "a guess, made by putting other elements into another crystal's structure, and relaxing or resizing it with learned potentials"}, "values": {"electron_mass_mₑ": 1.4, "electron_masses_by_direction_mₑ": {"along c": 1.0, "along b": 1.4, "along a": 2.3}, "electron_density_of_states_mass_mₑ": 3.2, "effective_density_of_conduction_states_at_300_K_per_cm3": 1.4e+20, "conduction_bottom_at": "near k = (0.98, 1, 0.37)", "distance_to_the_next_conduction_band_eV": 0.2, "hole_mass_mₑ": 1.1, "hole_masses_by_direction_mₑ": {"along c": 0.58, "along a": 1.8, "along b": 2.1}, "hole_density_of_states_mass_mₑ": 1.8, "effective_density_of_valence_states_at_300_K_per_cm3": 6.1e+19, "valence_top_at": "near k = (0.96, 0.92, 0.03)", "distance_to_the_next_valence_band_eV": 0.0}, "ground_state": {"method": "r²SCAN", "program": "dft", "energy_above_hull_meV_per_atom": 22, "magnetic_order": "none"}, "notes_on_the_results": {"notes": ["The remaining notes are on the crystal's structure and ground state.", "The crystal lies 22 meV per atom above another structure of this formula, one from our own calculations in space group C2/m."]}, "run_times": {"this_property": ["r²SCAN single point with band energies, 3 runs (10 atoms, 81 k-points): from 8 s (bands at 2 k-points) to 16 s (bands at 65 k-points) on 4 vCPUs (AMD EPYC), summing to 37 s.", "r²SCAN single point with band energies, 4 runs (10 atoms, 81 k-points): from 7 s to 16 s (both of those: bands at 320 k-points) on 16 vCPUs (AMD EPYC), summing to 46 s.", "BoltzTraP2, band interpolation and Boltzmann transport (10 atoms, 5 bands, 579 irreducible k-points): 39 s on 4 vCPUs (Intel Xeon).", "Together these used 17 vCPU-minutes."]}}